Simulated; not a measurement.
{"formula": "SrGe2O5", "space_group": "P-1", "property": "lattice thermal conductivity", "of": {"temperature_K": 300}, "method": {"name": "the phonons' Boltzmann equation with three-phonon, four-phonon and isotope scattering, and wave-like tunnelling between branches, on forces from r²SCAN", "program": "The DFT code, phono3py 4.13 and FourPhonon 1.3, with our own scripts for the force constants", "known_error": "In our test of r²SCAN near 300 K on 44 crystals that are bonded in three dimensions, it lay typically 13% above single crystals' measured values and 50% above polycrystals', and one in ten was off by a factor of 2."}, "notes": ["The crystal is taken as perfectly ordered, and any mixing of its elements on one kind of site, as in a solid solution, would usually lower the conductivity, and greatly if their masses differ widely.", "The conductivity is a mean over directions, for the perfect lattice as it is at 0 K, whether or not that survives to this temperature.", "The force constants were fitted to the forces in 142 randomly displaced supercells, with Born charges found by perturbation theory with r²SCAN.", "The strongest bonds set the cubic forces' share, which says little of a loosely held atom.", "The carriers' medians are weighted by the heat that each mode carries, and that of the free path needn't be the product of the other two. These medians follow whichever modes still carry the heat, so more scattering can raise them.", "Branches are counted from the lowest at each wavevector.", "The phonons' mesh has 441 wavevectors, and a listed mode's share of the heat is that of all its equivalent wavevectors together. The modes nearest Γ also stand for the longer waves that the mesh misses, so their shares, and those of the lowest frequencies, depend on the mesh.", "Tunnelling between branches is in the conductivity, and is left out of the shares of the heat and of the medians.", "The grains' walls are taken to scatter every phonon. The values by axis within one grain have the bulk crystal's tunnelling.", "An element's sites are numbered in the order in which the structure lists them.", "Wavevectors q are in the reciprocal axes of the conventional cell.", "The remaining notes are on the crystal's structure and ground state.", "The gap in r²SCAN is typically 20 to 30% too narrow, by our tests."], "structure": {"cell": {"a": 5.565, "b": 5.632, "c": 6.936, "alpha": 105.64, "beta": 101.31, "gamma": 106.67}, "sites": [["Sr", "2i", 0.3459, 0.6777, 0.2216], ["Ge", "1a", 0, 0, 0], ["Ge", "1b", 0, 0, 0.5], ["Ge", "2i", 0.3018, 0.6818, 0.7314], ["O", "2i", 0.0385, 0.9141, 0.2362], ["O", "2i", 0.0797, 0.695, 0.8798], ["O", "2i", 0.2444, 0.3592, 0.5698], ["O", "2i", 0.2899, 0.8852, 0.5803], ["O", "2i", 0.3885, 0.2244, 0.0834]], "relaxed_in": "r²SCAN", "starting_structure": "a guess, made by putting other elements into another crystal's structure, and relaxing or resizing it with learned potentials"}, "values": {"conductivity_W_per_m_K": 4.8, "conductivity_by_axis_W_per_m_K": {"a": 4.3, "b": 4.6, "c": 5.5}, "principal_conductivities_W_per_m_K": [4.2, 4.6, 5.8], "isotopically_pure_conductivity_W_per_m_K": 4.9, "conductivity_in_100_nm_grains_W_per_m_K": 3.6, "conductivity_by_axis_within_one_100_nm_grain_W_per_m_K": {"a": 3.2, "b": 3.6, "c": 3.8}, "frequency_below_which_heat_is_carried_in_100_nm_grains_cm-1": {"50%": 87, "90%": 312}, "percent_of_heat_by_the_lowest_three_branches_in_100_nm_grains": 58, "lattice_thermal_diffusivity_mm2_per_s": 1.9, "isochoric_heat_capacity_MJ_per_m3_K": 2.56, "heat_carriers": {"median_free_path_nm": 23, "median_speed_km_per_s": 3.3, "median_lifetime_ps": 6.2, "percent_of_heat_capacity_that_carries_half_the_heat": 0.8}, "frequency_below_which_heat_is_carried_cm-1": {"50%": 67, "90%": 247}, "percent_of_heat_by_frequency_cm-1": {"0 to 50": 26, "50 to 100": 42, "100 to 150": 11, "150 to 200": 7, "200 to 250": 3, "250 to 300": 2, "300 to 350": 2, "350 to 400": 2, "over 400": 4}, "percent_of_heat_by_branch": {"1": 20, "2": 28, "3": 22, "4": 6, "5": 3, "6": 2, "7 to 48": 21}, "modes_that_carry_the_most_heat": [{"branch": 3, "at": "q = (0, 0, 1/7)", "equivalent_wavevectors": 2, "frequency_cm-1": 52, "speed_km_per_s": 6.7, "lifetime_ps": 44, "percent_of_heat": 7.3}, {"branch": 2, "at": "q = (1/9, 0, 0)", "equivalent_wavevectors": 2, "frequency_cm-1": 31, "speed_km_per_s": 4.3, "lifetime_ps": 47, "percent_of_heat": 3.2}, {"branch": 3, "at": "q = (0, 1/7, −1/7)", "equivalent_wavevectors": 2, "frequency_cm-1": 59, "speed_km_per_s": 5.8, "lifetime_ps": 18, "percent_of_heat": 2.7}, {"branch": 2, "at": "q = (0, 1/7, −1/7)", "equivalent_wavevectors": 2, "frequency_cm-1": 40, "speed_km_per_s": 4.1, "lifetime_ps": 28, "percent_of_heat": 2.0}, {"branch": 3, "at": "q = (1/9, −1/7, 0)", "equivalent_wavevectors": 2, "frequency_cm-1": 67, "speed_km_per_s": 5.9, "lifetime_ps": 12, "percent_of_heat": 1.8}, {"branch": 1, "at": "q = (1/9, 0, 0)", "equivalent_wavevectors": 2, "frequency_cm-1": 22, "speed_km_per_s": 3.0, "lifetime_ps": 54, "percent_of_heat": 1.7}, {"branch": 1, "at": "q = (1/9, 0, −1/7)", "equivalent_wavevectors": 2, "frequency_cm-1": 28, "speed_km_per_s": 3.7, "lifetime_ps": 34, "percent_of_heat": 1.7}, {"branch": 2, "at": "q = (1/9, −1/7, 1/7)", "equivalent_wavevectors": 2, "frequency_cm-1": 44, "speed_km_per_s": 4.1, "lifetime_ps": 26, "percent_of_heat": 1.6}], "heat_capacity_weighted_anharmonic_linewidth_percent_of_frequency": 2.2, "cubic_forces_at_classical_thermal_displacements_percent_of_harmonic": 15, "four_phonon_percent_of_heat_carrying_phonons_scattering": 7, "tunnelling_percent_of_conductivity": 10}, "ground_state": {"method": "r²SCAN", "program": "dft", "energy_above_hull_meV_per_atom": 10, "magnetic_order": "none"}, "notes_on_the_results": {"notes": ["The direction of the lowest principal value lies 28° from the normal to b and c.", "The conductivity would be 7% higher without four-phonon scattering, and unchanged in the relaxation-time approximation.", "Our own correction for the longest sound waves, which phono3py's mesh samples poorly, gives 14% of the conductivity.", "Tunnelling isn't calculated again for the mean values without four-phonon scattering, with one isotope of each element and in grains, but is held at 0.46 W/(m K).", "By the fitted force constants, the lowest optical mode at Γ is 78 cm⁻¹, with 67% of its kinetic energy on Sr, 17% on Ge (17% on Ge3) and 16% on O; and the lowest mode of the waves that double the cell, at q = (0, 1/2, 0), is 62 cm⁻¹, moving the atoms mostly along c, with 43% of its kinetic energy on Sr, 35% on Ge (15% on Ge3 and 11% on Ge1) and 21% on O.", "A separate calculation of its harmonic spectrum, by frozen waves, found no imaginary mode at its own wavevectors."]}, "run_times": {"this_property": ["Drawing of randomly displaced supercells: 3 s on 4 vCPUs (AMD EPYC).", "r²SCAN single point, 106 runs: from 8 s (80 atoms, 4 k-points) to 34 s (80 atoms, 2×2×2 k-mesh) on 16 vCPUs, summing to 24 min.", "r²SCAN single point, 40 runs: from 14 s (48 atoms, 6 k-points) to 28 s (48 atoms, 2×2×2 k-mesh) on 4 vCPUs (AMD EPYC), summing to 14 min.", "r²SCAN DFPT permittivity and Born charges with their ground state (16 atoms, 48 k-points, further k-points of its own for the field's response): 23 s on 16 vCPUs (AMD EPYC).", "phono3py and FourPhonon, phonon Boltzmann transport with three-phonon scattering and randomly sampled four-phonon processes, after a fit of force constants to given forces (16 atoms, 441 three-phonon q-points): 9.4 min on 16 vCPUs (Intel Xeon).", "Together these used 10 vCPU-hours."]}}